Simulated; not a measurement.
{"formula": "Sr3ZnGa3", "space_group": "C2/m", "property": "Bader charges", "method": {"name": "r²SCAN, with Bader's analysis of the density", "program": "our DFT code", "known_error": "In our tests on over 100 crystals, our DFT code's and VASP's mean charges of an element differed by 0.01 e in the median, and by about 0.3 e at most, in perchlorates, where our DFT code's match a calculation with all the electrons."}, "notes": ["Sites are numbered by element in the order of the structure's list, and are given only where an element's atoms differ by 0.05 e or more.", "A Bader charge is not an oxidation state: in a salt it's usually smaller, and in an alloy it also counts how the atoms share the space.", "Our own script averages the atoms' charges, and gives any maximum of the density on a bond between two like atoms of a non-metal or metalloid to those atoms.", "Electrons between the atoms, as in an electride, count as an atom's unless the density has a maximum there."], "caution": "The crystal's structure or ground state is in some doubt; see the notes after the results.", "values": {"mean_charges_e": {"Sr": 1.29, "Zn": -0.5, "Ga": -1.12}, "charges_of_unlike_sites_e": {"Ga1": -0.79, "Ga2": -1.27, "Ga3": -1.32}, "mean_basin_volumes_Å3": {"Sr": 22.1, "Zn": 24.5, "Ga": 34.4}}, "structure": {"cell": {"a": 11.264, "b": 4.737, "c": 15.689, "beta": 112.02}, "sites": [["Sr", "4i", 0.0537, 0, 0.3879], ["Sr", "4i", 0.1051, 0, 0.9228], ["Sr", "4i", 0.26, 0, 0.2322], ["Zn", "4i", 0.2445, 0, 0.6067], ["Ga", "4i", 0.3736, 0, 0.4586], ["Ga", "4i", 0.4035, 0, 0.9214], ["Ga", "4i", 0.4421, 0, 0.769]], "relaxed_in": "r²SCAN", "starting_structure": "a guess, made by putting other elements into a known structure and scaling its cell"}, "ground_state": {"method": "r²SCAN", "program": "our DFT code", "energy_above_hull_meV_per_atom": 33, "magnetic_order": "none"}, "notes_on_the_results": {"notes": ["The remaining notes are on the crystal's structure and ground state.", "The crystal's relaxation moved far from the starting structure."]}, "run_times": {"this_property": ["Our DFT code, r²SCAN single point with Bader charges (14 atoms, 288 k-points): 21 s on 16 vCPUs (AMD EPYC)."]}}